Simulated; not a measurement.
{"formula": "Mg4MoPt15", "space_group": "P4/mmm", "property": "orbital make-up of the electronic states", "method": {"name": "r²SCAN, with Löwdin's projections of the states", "program": "our DFT code", "known_error": "In our tests on 61 crystals, our DFT code and VASP agreed within 0.05 eV on a centre and 1 point on a share nine times in ten, but another choice of orbitals often changes a share by 10 to 60% of itself, and typically moves a centre by 0.1 eV, or by 0.3 for an early metal's d and 0.7 for a metal's p."}, "notes": ["Our DFT code projects the states on free atoms' orbitals, made orthogonal by Löwdin's method, and our own script averages over energy, so counts and shares are approximate.", "A shell's centre is the mean energy of the middle 80% of its filled states, over all its element's atoms, and its marks are the means around their 10% and 90% points. Its count includes its share of the bonds, so a formally empty shell has one too.", "Energies are from the Fermi level, and states are counted down to −12 eV, or −17 for Mo 4d. A shell may have gaps between its marks, so its centre is a mean and needn't be a level. Weight in a distant band can pull a mark far out, and the centre too.", "Densities of states are of both spins, and are converged to about 5%, except beside narrow peaks and in dips. Those at the Fermi level are averaged over about 0.1 eV, so beside a steep edge they take in its tail.", "The rest of the states lies in shells that aren't named, such as most elements' outer s, or in no orbital, as between the atoms. Most metals' empty p shells aren't projected on, so their neighbours' counts and shares take in part of that weight.", "These states are calculated without spin–orbit coupling, which would split Pt 5d."], "caution": "The crystal's structure or ground state is in some doubt; see the notes after the results.", "values": {"filled_shells": {"Mo 4d": {"electrons_per_atom": 5.1, "centre_eV": -3.58, "lower_mark_eV": -6.7, "upper_mark_eV": -0.5}, "Pt 5d": {"electrons_per_atom": 9.0, "centre_eV": -3.47, "lower_mark_eV": -5.9, "upper_mark_eV": -1.1}}, "states_at_the_fermi_level_per_eV_per_atom": 0.76, "mean_states_per_eV_per_atom_in_ranges_from_the_fermi_level": {"−1.5 to 0 eV": 0.82, "−0.3 to 0 eV": 0.8, "0 to 0.3 eV": 0.7, "0 to 1.5 eV": 0.49}, "shares_at_the_fermi_level_percent": {"Pt 5d": 77, "Mo 4d": 7, "the rest": 16}, "states_at_the_fermi_level_per_eV_per_atom_of_its_element": {"Mo 4d": 1.06, "Pt 5d": 0.78}}, "structure": {"cell": {"a": 3.927, "c": 19.661}, "sites": [["Mg", "2g", 0, 0, 0.2026], ["Mg", "2g", 0, 0, 0.3998], ["Mo", "1a", 0, 0, 0], ["Pt", "1c", 0.5, 0.5, 0], ["Pt", "2e", 0, 0.5, 0.5], ["Pt", "2h", 0.5, 0.5, 0.1995], ["Pt", "2h", 0.5, 0.5, 0.3999], ["Pt", "4i", 0, 0.5, 0.0978], ["Pt", "4i", 0, 0.5, 0.3003]], "relaxed_in": "r²SCAN", "starting_structure": "a guess, made by putting other elements into another crystal's structure, and relaxing or resizing it with learned potentials"}, "ground_state": {"method": "r²SCAN", "program": "our DFT code", "energy_above_hull_meV_per_atom": 1, "magnetic_order": "antiferromagnetic", "kind_of_order_is_decided_in_this_method": false}, "notes_on_the_results": {"notes": ["Within 1.5 eV of the Fermi level the density of states, per eV and atom and averaged over about 0.1 eV, is highest (1.44) at the lower end of that range. Within 1.5 eV of the Fermi level it is lowest (0.29) at the upper end of that range.", "The remaining notes are on the crystal's structure and ground state.", "The magnetic order is undecided, since the lowest states are too close to rank with confidence. DFT often gives a metal weak moments that the real one lacks, so this one's may not be real."]}, "run_times": {"this_property": ["Our DFT code, r²SCAN single point with density of states, 2 runs (40 atoms, 867-point k-mesh for the density of states, spin-polarised): 8.6 min (243 k-points) and 16 min (588 k-points) on 16 vCPUs (Intel Xeon)."]}}